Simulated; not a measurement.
{"formula": "LuAl3(BO3)4", "space_group": "R32", "property": "effective masses", "method": {"name": "r²SCAN without spin–orbit coupling or phonons, as the bare bands' conductivity masses, averaged over each edge's carriers at 300 K", "program": "The DFT code and BoltzTraP2 26.3.1", "known_error": "We have no test on bands as narrow as its holes', whose masses depend strongly on the functional, and whose real carriers often hop as small polarons, while in our tests the electrons' masses of 12 semiconductors were 8% off HSE06's."}, "notes": ["A carrier's mass is the harmonic mean over directions.", "The distance to the next band is the least at one k-point, among the states within 0.1 eV of the edge.", "A density-of-states mass gives the effective density of states at 300 K, and can lie under the conductivity mass where a band isn't parabolic.", "r²SCAN puts lutetium's filled 4f level too high, so it may form the valence top here or mix into it, where a real crystal's doesn't.", "Values are capped at 50 mₑ. A heavier mass is only rough, and the interpolation's noise can make it far too light.", "Coordinates of k are in the reciprocal axes of the conventional cell.", "The remaining notes are on the crystal's structure and ground state.", "The gap in r²SCAN is typically 20 to 30% too narrow, by our tests."], "values": {"electron_mass_mₑ": 2.6, "electron_masses_by_direction_mₑ": {"in the ab plane": 5.7, "along c": 1.3}, "electron_density_of_states_mass_mₑ": 4.6, "effective_density_of_conduction_states_at_300_K_per_cm3": 2.5e+20, "conduction_bottom_at": "near k = (0, 0.03, 0.58)", "distance_to_the_next_conduction_band_eV": 0.47, "hole_mass_mₑ": 32, "hole_masses_by_direction_mₑ": {"in the ab plane": 24, "along c": "over 50"}, "hole_density_of_states_mass_mₑ": 23, "effective_density_of_valence_states_at_300_K_per_cm3": 2.8e+21, "valence_top_at": "zone-boundary point k = (0.5, 0.5, 0)", "distance_to_the_next_valence_band_eV": 0.01}, "structure": {"cell": {"a": 9.263, "c": 7.187}, "sites": [["Lu", "3a", 0, 0, 0], ["Al", "9d", 0.4445, 0, 0], ["B", "3b", 0, 0, 0.5], ["B", "9e", 0.556, 0, 0.5], ["O", "9e", 0.1488, 0, 0.5], ["O", "9e", 0.4079, 0, 0.5], ["O", "18f", 0.0326, 0.8173, 0.186]], "relaxed_in": "r²SCAN", "starting_structure": "a guess, made by putting other elements into another crystal's structure, and relaxing or resizing it with learned potentials"}, "ground_state": {"method": "r²SCAN", "program": "dft", "energy_above_hull_meV_per_atom": 0, "magnetic_order": "none"}, "notes_on_the_results": {"notes": ["Holes, whose edge lies at the zone-boundary point k = (0.5, 0.5, 0): 24.4 mₑ in the ab plane and 89 along c, with a harmonic mean of 32.2. Their density-of-states mass, with all bands and valleys, is 23.2 mₑ. At the edge's own wavevector, the next band lies 0.43 eV lower. Among the states within 0.1 eV of the edge, that vertical distance falls to about 0.01 eV."]}, "run_times": {"this_property": ["r²SCAN single point with band energies, 3 runs (20 atoms, 4×4×4 k-mesh): from 11 s (bands at 1 k-point) to 23 s (bands at 50 k-points) on 4 vCPUs (Intel Xeon), summing to 53 s.", "r²SCAN single point with band energies, 3 runs (20 atoms, 4×4×4 k-mesh): from 14 s (bands at 320 k-points) to 70 s (bands at 185 k-points) on 16 vCPUs, summing to 99 s.", "BoltzTraP2, band interpolation and Boltzmann transport (20 atoms, 5 bands, 239 irreducible k-points): 3 s on 4 vCPUs (AMD EPYC).", "Together these used 30 vCPU-minutes."]}}